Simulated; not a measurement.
{"material": "Pnma BaCl₂(001) on C2/c Lu₂SiO₅(11-1)", "family": "junctions of semiconductors and insulators", "design": {"substrate": "Lu2SiO5", "film": "BaCl2", "fit": 1}, "method": "One abrupt interface between two stoichiometric slabs in vacuum, at 0 K, with the film strained to the substrate. Indices are on the axes of each space group's standard setting. Each crystal was relaxed beforehand in r²SCAN+rVV10 in VASP. The learned potential PET-MAD ranked its faces and endings, and with D3 chose the arrangement, and but for magnetic metals and some other magnets set the film's thinning and inner displacements and each slab's far face, which DFT holds as they are. r²SCAN+rVV10 in our DFT code (PAW, 480 eV, dipole correction) relaxed up to 6 Å on each side of the interface, and the same atoms of each slab alone, for up to three pairs of endings. The values are those of the pair with the highest work of separation less the cost of its two cuts, which is the potential's less what the bare slabs gain in DFT. Band edges are those of the unstrained bulk crystals in HSE06, plus any spin–orbit shift from r²SCAN in VASP, lined up by the atoms' potentials in each slab's middle, and followed to the interface along any field there.", "check_against_measurements": {"summary": "The valence offsets were compared with published measurements on 103 pairs, whatever face was measured, and the conduction offsets on 40, many of them derived from measured gaps. They were 0.91 and 0.93 eV off (root mean square). Half of the valence offsets were within 0.38 eV, but 19 missed by over 1 eV, and the worst by 3.9 eV. Sorted afterwards, those with a face that is said to be made neutral by a partly filled plane, or with a warning of a field, did no better than predicting no change, and those with a gap of over 6 eV were about 1.2 eV off. The work and the dipole are unchecked. About a fifth of the library was added after this comparison: most of its magnets, ordered alloys and semimetals, every crystal of over 24 atoms, and those with Pr, Nd or a noble gas.", "properties": {"valence offset": {"bar": "missed, with a mean error in a change of 0.92 eV, against a bar of 0.35 and 1.76 for predicting no change", "least_change_taken_as_resolved": "0.95 eV"}, "conduction offset": {"bar": "missed, with a mean error in a change of 0.70 eV, against a bar of 0.35 and 1.42 for predicting no change", "least_change_taken_as_resolved": "0.95 eV"}}}, "known_limit": "Where our DFT code holds a lanthanide's 4f shell in the core, it uses pslibrary's PAW files with an added f projector. That projector was set by agreement with VASP, so a repeat in VASP isn't wholly independent.", "warnings": ["The 4f electrons of Lu are held in the core, as for a trivalent atom, by pslibrary's PAW files with an added f projector that was set by agreement with VASP.", "Only those faces of Lu₂SiO₅ that have small cells were tried, so it may have one of lower energy.", "Nothing tests how far the two crystals would react in time, or whether this interface could be grown. Other faces, endings or oxygen contents can give very different values."], "caution": "Some of these results are doubtful; see the notes after them.", "substrate": {"formula": "Lu2SiO5", "space_group": "C2/c", "lattice_lengths_A": [14.141, 6.564, 10.09], "face": "(11-1)", "cells_in_the_ending": 1, "outer_planes_before_relaxing": "LuO₂, LuSiO₃ at 0.9 Å, Lu₂O at 1.6 Å, O₂ at 2.0 Å (the cut goes through a plane of LuO₃, and leaves it partly filled, with LuO₂)", "on_the_relaxed_bare_face": "each element's outermost atom lies at a depth of 0.0 Å for O, 0.3 Å for Lu and 1.0 Å for Si", "hse06_gap_eV": 6.52, "r2scan_rvv10_gap_without_spin_orbit_coupling_eV": 5.37, "spin_orbit_coupling_included": true, "bare_ionisation_energy_eV": 7.15, "bare_electron_affinity_eV": 0.63}, "film": {"formula": "BaCl2", "space_group": "Pnma", "lattice_lengths_A": [7.823, 4.708, 9.422], "face": "(001)", "cells_in_the_ending": 1, "outer_planes_before_relaxing": "Cl, Ba at 0.5 Å, Cl at 1.0 Å, Cl at 2.3 Å", "on_the_relaxed_bare_face": "each element's outermost atom lies at a depth of 0.0 Å for Cl and 0.7 Å for Ba", "note": "The lattice lengths are the unstrained crystal's, and the bare levels the strained film's.", "hse06_gap_eV": 6.25, "r2scan_rvv10_gap_without_spin_orbit_coupling_eV": 5.46, "spin_orbit_coupling_included": true, "bare_ionisation_energy_eV": 7.26, "bare_electron_affinity_eV": 1.01}, "fit": "2 cells of BaCl₂(001) on 1 of Lu₂SiO₅(11-1), with [100] along [1-10], in 72.6 Å² and 176 atoms; the film is strained by +0.2% and −1.7% in the plane and +0.8% along its normal", "values": {"valence_offset_eV": -0.09, "conduction_offset_eV": -0.36, "work_of_separation_J_per_m2": 0.82, "shortest_distance_across_A": 2.55, "interface_dipole_eV": 0.02, "alignment": "between types I and II, as the two valence edges are nearly level"}, "standard_errors": {}, "definitions": {"valence_offset_eV": "The film's valence edge less the substrate's.", "conduction_offset_eV": "The film's conduction edge less the substrate's.", "work_of_separation_J_per_m2": "The energy to part the interface into two relaxed slabs, with the film still strained.", "shortest_distance_across_A": "The shortest distance between an atom of the substrate and one of the film.", "interface_dipole_eV": "How far joining raises the film's levels against the substrate's, from where a common vacuum level puts them."}, "search": ["the learned potential PET-MAD, with D3's dispersion, relaxed 32 placings, and has a work of separation of 0.82 J/m² for this one", "Lu₂SiO₅ ends, before relaxing and in one cell of its face, in LuO₂, LuSiO₃ at 0.9 Å, Lu₂O at 1.6 Å, O₂ at 2.0 Å (the cut goes through a plane of LuO₃, and leaves it partly filled, with LuO₂)", "BaCl₂ ends, before relaxing and in one cell of its face, in Cl, Ba at 0.5 Å, Cl at 1.0 Å, Cl at 2.3 Å"], "other_endings": [], "bonding": "shortest distance across 2.55 Å (Ba–O, the film's atom first); contacts within 1.17 times their covalent radii and 0.7 Å of both atoms' shortest: Ba–O 5.5 per nm² at 2.55–2.87 Å, Cl–Lu 4.1 per nm² at 2.58–2.81 Å, Ba–Si 1.4 per nm² at 3.36 Å", "structure": {"cell_A": [[7.795, 0.0, 0.0], [-0.168, 9.313, 0.0], [0.0, 0.0, 53.76]], "symbols": "O O Lu O O Lu O Si O Lu Lu O O O Si O O Si O O O Lu Lu O Si O Lu O O Lu O O O O Lu O O Lu O Si O Lu Lu O O O Si O O Si O O O Lu Lu O Si O Lu O O Lu O O O O Lu O O Lu O Si O Lu Lu O O O Si O O Si O O O Lu Lu O Si O Lu O O Lu O O O O Lu O O Lu O Si O Lu Lu O O O Si O O Si O O O Lu Lu O Si O Lu O O Lu O O Cl Ba Cl Cl Ba Cl Cl Ba Cl Cl Ba Cl Cl Ba Cl Cl Ba Cl Cl Ba Cl Cl Ba Cl Cl Ba Cl Cl Ba Cl Cl Ba Cl Cl Ba Cl Cl Ba Cl Cl Ba Cl Cl Ba Cl Cl Ba Cl", "substrate_atoms": 128, "positions_from_the_learned_potential_A": [[3.35, 8.35, 6.57], [0.93, 3.57, 6.72], [3.95, 6.33, 6.93], [0.49, 0.86, 7.27], [2.92, 1.81, 7.42], [1.32, 8.33, 7.41], [5.24, 4.66, 7.34], [1.37, 2.22, 7.48], [2.16, 6.2, 7.86], [4.29, 0.45, 8.1], [0.43, 4.94, 8.23], [7.36, 7.1, 8.16], [4.71, 7.14, 8.71], [5.32, 2.29, 8.75], [5.16, 3.9, 8.75], [1.05, 2.71, 9.08], [2.41, 8.71, 9.19], [6.2, 7.62, 9.2], [6.01, 9.22, 9.28], [6.54, 4.28, 9.6], [3.87, 4.37, 9.65], [3.08, 6.43, 10.1], [7.05, 1.83, 10.06], [1.3, 5.29, 10.29], [2.05, 9.25, 10.7], [6.37, 7.04, 10.71], [2.28, 3.3, 10.79], [0.66, 0.2, 10.91], [3.12, 1.27, 10.9], [7.3, 5.18, 11.45], [2.68, 8.06, 11.59], [0.36, 3.14, 11.74], [6.13, 1.33, 11.98], [3.63, 5.74, 12.16], [6.78, 8.57, 12.26], [3.4, 3.17, 12.78], [5.83, 4.28, 12.82], [4.2, 1.12, 12.84], [0.07, 6.77, 12.9], [4.25, 4.53, 13.05], [4.99, 8.49, 13.41], [7.17, 2.66, 13.58], [3.22, 7.34, 13.65], [2.57, 0.09, 13.91], [7.66, 0.18, 14.12], [0.27, 4.58, 14.36], [0.13, 6.19, 14.42], [3.91, 5.03, 14.58], [5.32, 1.78, 14.61], [1.31, 0.62, 14.77], [1.16, 2.23, 14.83], [1.57, 6.63, 15.07], [6.66, 6.72, 15.28], [5.84, 8.78, 15.55], [2.06, 4.15, 15.61], [4.08, 7.63, 15.79], [4.98, 2.28, 16.14], [1.36, 0.04, 16.29], [5.03, 5.69, 16.35], [3.4, 2.53, 16.38], [5.83, 3.64, 16.42], [2.29, 7.55, 16.93], [5.6, 1.07, 17.03], [3.1, 5.48, 17.21], [1.1, 3.69, 17.45], [6.39, 8.1, 17.63], [1.91, 1.62, 17.72], [6.16, 5.54, 18.24], [0.8, 6.64, 18.28], [6.96, 3.49, 18.3], [2.84, 9.14, 18.37], [7.01, 6.89, 18.52], [0.12, 1.54, 18.87], [2.14, 5.02, 19.04], [6.16, 0.39, 19.11], [5.33, 2.46, 19.38], [2.63, 2.54, 19.58], [3.04, 6.94, 19.83], [2.89, 8.56, 19.88], [6.68, 7.4, 20.04], [0.29, 4.14, 20.08], [4.07, 2.98, 20.24], [3.93, 4.6, 20.3], [4.33, 9.0, 20.54], [1.63, 9.08, 20.75], [0.97, 1.83, 21.01], [4.82, 6.52, 21.08], [7.01, 0.68, 21.25], [-0.05, 4.64, 21.6], [4.13, 2.4, 21.75], [0.0, 8.05, 21.82], [6.17, 4.9, 21.84], [0.8, 6.0, 21.88], [5.22, 0.6, 22.4], [0.57, 3.44, 22.49], [5.86, 7.87, 22.73], [3.9, 6.02, 22.94], [1.51, 1.09, 23.11], [4.76, 3.99, 23.25], [1.16, 7.86, 23.7], [3.55, 9.05, 23.85], [1.93, 5.82, 23.76], [5.67, 2.12, 23.92], [1.96, 9.22, 24.04], [2.92, 3.84, 24.35], [4.92, 7.44, 24.68], [1.12, 2.71, 24.57], [0.34, 4.79, 24.89], [5.5, 4.82, 25.24], [5.9, 9.31, 25.44], [5.8, 1.58, 25.45], [1.7, 0.39, 25.55], [3.06, 6.38, 25.52], [6.96, 5.32, 25.88], [6.78, 6.93, 25.8], [7.23, 2.17, 25.95], [4.61, 2.09, 26.44], [3.67, 4.2, 26.38], [7.59, 8.69, 26.83], [2.02, 2.93, 26.8], [2.86, 6.98, 27.06], [7.24, 4.82, 27.38], [2.96, 0.85, 27.31], [1.38, 7.46, 27.48], [3.84, 8.27, 27.03], [0.17, 2.83, 27.73], [3.14, 5.62, 27.9], [0.92, 0.87, 28.19], [2.76, 7.84, 47.19], [4.68, 0.87, 46.51], [7.76, 0.87, 46.44], [5.49, 7.87, 44.85], [0.74, 7.85, 44.56], [3.02, 0.88, 43.91], [6.92, 0.89, 42.46], [4.61, 7.86, 41.95], [1.53, 7.87, 41.48], [3.89, 0.88, 40.15], [0.81, 0.88, 39.68], [6.3, 7.87, 39.19], [2.4, 7.86, 37.7], [4.71, 0.88, 37.21], [-0.0, 0.88, 36.73], [5.43, 7.86, 35.41], [0.71, 7.86, 34.93], [2.99, 0.88, 34.23], [6.82, 0.86, 33.12], [4.7, 7.78, 32.4], [1.67, 7.61, 31.99], [3.84, 1.01, 29.93], [0.88, 0.77, 30.74], [6.56, 8.02, 29.35], [2.84, 3.18, 47.19], [4.59, 5.53, 46.51], [7.68, 5.53, 46.44], [5.57, 3.21, 44.85], [0.82, 3.2, 44.56], [2.94, 5.54, 43.91], [6.83, 5.55, 42.46], [4.7, 3.21, 41.95], [1.62, 3.21, 41.48], [3.81, 5.54, 40.15], [0.73, 5.54, 39.68], [6.38, 3.21, 39.19], [2.48, 3.21, 37.7], [4.62, 5.54, 37.21], [-0.09, 5.53, 36.73], [5.51, 3.21, 35.41], [0.8, 3.2, 34.93], [2.96, 5.53, 34.51], [6.86, 5.59, 33.04], [4.7, 3.28, 32.45], [1.71, 3.43, 31.93], [4.13, 5.53, 30.64], [1.01, 5.79, 29.62], [6.78, 3.12, 30.01]], "relaxed_positions_A": [[3.35, 8.35, 6.57], [0.93, 3.57, 6.72], [3.95, 6.33, 6.93], [0.49, 0.86, 7.27], [2.92, 1.81, 7.42], [1.32, 8.33, 7.41], [5.24, 4.66, 7.34], [1.37, 2.22, 7.48], [2.16, 6.2, 7.86], [4.29, 0.45, 8.1], [0.43, 4.94, 8.23], [7.36, 7.1, 8.16], [4.71, 7.14, 8.71], [5.32, 2.29, 8.75], [5.16, 3.9, 8.75], [1.05, 2.71, 9.08], [2.41, 8.71, 9.19], [6.2, 7.62, 9.2], [6.01, 9.22, 9.28], [6.54, 4.28, 9.6], [3.87, 4.37, 9.65], [3.08, 6.43, 10.1], [7.05, 1.83, 10.06], [1.3, 5.29, 10.29], [2.05, 9.25, 10.7], [6.37, 7.04, 10.71], [2.28, 3.3, 10.79], [0.66, 0.2, 10.91], [3.12, 1.27, 10.9], [7.3, 5.18, 11.45], [2.68, 8.06, 11.59], [0.36, 3.14, 11.74], [6.13, 1.33, 11.98], [3.63, 5.74, 12.16], [6.78, 8.57, 12.26], [3.4, 3.17, 12.78], [5.83, 4.28, 12.82], [4.2, 1.12, 12.84], [0.07, 6.77, 12.9], [4.25, 4.53, 13.05], [4.99, 8.49, 13.41], [7.17, 2.66, 13.58], [3.22, 7.34, 13.65], [2.57, 0.09, 13.91], [7.66, 0.18, 14.12], [0.27, 4.58, 14.36], [0.13, 6.19, 14.42], [3.91, 5.03, 14.58], [5.32, 1.78, 14.61], [1.31, 0.62, 14.77], [1.16, 2.23, 14.83], [1.57, 6.63, 15.07], [6.66, 6.72, 15.28], [5.84, 8.78, 15.55], [2.06, 4.15, 15.61], [4.08, 7.63, 15.79], [4.98, 2.28, 16.14], [1.36, 0.04, 16.29], [5.03, 5.69, 16.35], [3.4, 2.53, 16.38], [5.83, 3.64, 16.42], [2.29, 7.55, 16.93], [5.6, 1.07, 17.03], [3.1, 5.48, 17.21], [1.1, 3.69, 17.45], [6.39, 8.1, 17.63], [1.91, 1.62, 17.72], [6.16, 5.54, 18.24], [0.8, 6.64, 18.28], [6.96, 3.49, 18.3], [2.84, 9.14, 18.37], [7.01, 6.89, 18.52], [0.12, 1.54, 18.87], [2.14, 5.02, 19.04], [6.16, 0.39, 19.11], [5.33, 2.46, 19.38], [2.63, 2.54, 19.58], [3.04, 6.94, 19.83], [2.89, 8.56, 19.88], [6.68, 7.4, 20.04], [0.29, 4.14, 20.08], [4.07, 2.98, 20.24], [3.93, 4.6, 20.3], [4.33, 9.0, 20.54], [1.63, 9.08, 20.75], [0.97, 1.83, 21.01], [4.82, 6.52, 21.08], [7.01, 0.68, 21.25], [-0.05, 4.64, 21.6], [4.13, 2.4, 21.75], [0.0, 8.05, 21.82], [6.17, 4.9, 21.84], [0.8, 6.0, 21.88], [5.22, 0.6, 22.4], [0.57, 3.44, 22.49], [5.86, 7.87, 22.71], [3.91, 6.03, 22.92], [1.53, 1.13, 23.08], [4.74, 3.99, 23.21], [1.19, 7.88, 23.66], [3.58, 9.05, 23.82], [1.96, 5.84, 23.73], [5.64, 2.13, 23.89], [1.98, 9.24, 24.0], [2.92, 3.87, 24.32], [4.93, 7.43, 24.62], [1.14, 2.74, 24.53], [0.37, 4.82, 24.84], [5.5, 4.82, 25.17], [5.88, 9.31, 25.41], [5.8, 1.59, 25.41], [1.72, 0.42, 25.51], [3.09, 6.41, 25.47], [6.96, 5.33, 25.82], [6.76, 6.94, 25.76], [7.26, 2.16, 25.89], [4.62, 2.12, 26.4], [3.68, 4.22, 26.33], [7.62, 8.71, 26.72], [2.04, 2.96, 26.75], [2.84, 6.99, 27.0], [7.23, 4.78, 27.32], [2.96, 0.9, 27.26], [1.32, 7.4, 27.37], [3.76, 8.32, 27.04], [0.19, 2.83, 27.66], [3.14, 5.63, 27.83], [0.94, 0.87, 28.09], [2.73, 7.82, 47.09], [4.66, 0.86, 46.4], [7.74, 0.86, 46.33], [5.47, 7.85, 44.74], [0.72, 7.84, 44.45], [3.0, 0.87, 43.8], [6.9, 0.88, 42.35], [4.59, 7.85, 41.85], [1.51, 7.85, 41.37], [3.87, 0.87, 40.05], [0.79, 0.87, 39.57], [6.28, 7.85, 39.08], [2.38, 7.85, 37.59], [4.69, 0.87, 37.1], [-0.02, 0.86, 36.63], [5.41, 7.85, 35.3], [0.69, 7.85, 34.82], [2.97, 0.87, 34.12], [6.82, 0.85, 33.04], [4.69, 7.79, 32.29], [1.66, 7.6, 31.89], [3.82, 1.05, 29.85], [0.87, 0.76, 30.64], [6.54, 8.05, 29.24], [2.82, 3.17, 47.09], [4.57, 5.52, 46.4], [7.66, 5.51, 46.33], [5.55, 3.2, 44.74], [0.8, 3.18, 44.45], [2.92, 5.52, 43.8], [6.81, 5.53, 42.35], [4.68, 3.19, 41.85], [1.59, 3.2, 41.37], [3.79, 5.53, 40.05], [0.71, 5.53, 39.57], [6.36, 3.2, 39.08], [2.46, 3.19, 37.59], [4.6, 5.53, 37.1], [-0.11, 5.52, 36.63], [5.49, 3.19, 35.3], [0.78, 3.19, 34.82], [2.93, 5.52, 34.41], [6.84, 5.58, 32.96], [4.67, 3.27, 32.36], [1.68, 3.43, 31.83], [4.11, 5.52, 30.57], [0.97, 5.79, 29.52], [6.76, 3.1, 29.92]], "largest_force_eV_per_A": 0.066}, "notes_on_the_results": {"warnings": ["Lu₂SiO₅'s bare levels, and so the dipole, are those of its partly filled plane, and may be far from a real surface's. So may the line-up, where the crystals hardly bond."]}, "run_times": ["structure search with the learned potential PET-MAD and D3 (176 atoms): 605 s on 16 vCPUs (AMD EPYC).", "r²SCAN+rVV10 potentials and edges of a bulk crystal in our DFT code (32 atoms): 26 s on 16 vCPUs (AMD EPYC).", "HSE06 band edges of a bulk crystal in our DFT code (32 atoms): 62 s on 60 vCPUs (AMD EPYC).", "r²SCAN+rVV10 potentials and edges of a bulk crystal in our DFT code (12 atoms): 4 s on 16 vCPUs (AMD EPYC).", "HSE06 band edges of a bulk crystal in our DFT code (12 atoms): 7 s on 16 vCPUs (AMD EPYC).", "r²SCAN+rVV10 relaxation of a slab in our DFT code, 2 runs (128 to 176 atoms): 722 to 2,774 s each on 16 vCPUs (Intel Xeon).", "r²SCAN+rVV10 single point of a slab in our DFT code, 2 runs (128 to 176 atoms): 272 to 1,580 s each on 16 vCPUs (Intel Xeon).", "r²SCAN+rVV10 relaxation of a slab in our DFT code (48 atoms): 32 s on 16 vCPUs (Intel Xeon).", "r²SCAN+rVV10 single point of a slab in our DFT code (48 atoms): 23 s on 16 vCPUs (Intel Xeon)."]}